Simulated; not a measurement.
{"material": "P6₃/mmc InGaO₃(10-12) on Fm-3m BaS(100)", "family": "junctions of semiconductors and insulators", "design": {"substrate": "BaS", "film": "InGaO3", "fit": 1}, "method": "One abrupt interface between two stoichiometric slabs in vacuum, at 0 K, with the film strained to the substrate. Each crystal was relaxed beforehand in r²SCAN+rVV10 in VASP. The learned potential PET-MAD ranked its faces and endings, and with D3 chose the arrangement, and but for a ferromagnet set the film's thinning and inner displacements and each slab's far face, which DFT holds as they are. r²SCAN+rVV10 in our DFT code (PAW, 480 eV, dipole correction) relaxed up to 6 Å on each side of the interface, and the same atoms of each slab alone, for up to three pairs of endings. The values are those of the pair with the highest work of separation less what its two cuts cost in the potential. Band edges are those of the unstrained bulk crystals in HSE06, plus any spin–orbit shift from r²SCAN in VASP, lined up by the atoms' potentials in each slab's middle, and followed to the interface along any field there.", "check_against_measurements": {"summary": "The valence offsets were compared with published measurements on 103 pairs, whatever face was measured, and the conduction offsets on 40, many of them derived from measured gaps. They were 0.91 and 0.93 eV off (root mean square). Half of the valence offsets were within 0.38 eV, but 19 missed by over 1 eV, and the worst by 3.9 eV. Sorted afterwards, those with a face that is said to be made neutral by a partly filled plane, or with a warning of a field, did no better than predicting no change, and those with a gap of over 6 eV were about 1.2 eV off. The work and the dipole are unchecked. About a fifth of the library was added after this comparison: most of its magnets, ordered alloys and semimetals, every crystal of over 24 atoms, and those with Pr, Nd or a noble gas.", "properties": {"valence offset": {"bar": "missed, with a mean error in a change of 0.92 eV, against a bar of 0.35 and 1.76 for predicting no change", "least_change_taken_as_resolved": "0.95 eV"}, "conduction offset": {"bar": "missed, with a mean error in a change of 0.70 eV, against a bar of 0.35 and 1.42 for predicting no change", "least_change_taken_as_resolved": "0.95 eV"}}}, "known_limit": "An outer plane is only partly filled on InGaO₃(10-12) (which keeps O₂ of a plane of O₄). Such a face's bare levels may be far from a real surface's, and so may the line-up where the crystals hardly bond. The comparison with measurements didn't count these among its partly filled polar planes. Our DFT code often warns that a k-mesh, which is shifted off Γ, lacks the crystal's symmetry. For 107 bulk crystals with that warning, the HSE06 gaps were within 0.1 eV of VASP's. Its effect on the slabs is untested.", "warnings": ["Nothing tests whether the two crystals would react, or whether this interface could be grown. Other faces, endings or oxygen contents can give very different values."], "substrate": {"formula": "BaS", "space_group": "Fm-3m", "lattice_lengths_A": [6.388, 6.388, 6.388], "face": "(100)", "cells_in_the_ending": 1, "outer_planes_before_relaxing": "BaS, BaS at 3.2 Å", "hse06_gap_eV": 3.07, "spin_orbit_coupling_included": true, "bare_ionisation_energy_eV": 4.93, "bare_electron_affinity_eV": 1.86}, "film": {"formula": "InGaO3", "space_group": "P6_3/mmc", "lattice_lengths_A": [3.322, 3.322, 12.027], "face": "(10-12)", "cells_in_the_ending": 1, "outer_planes_before_relaxing": "O₂, GaO at 0.9 Å, In₂ at 1.3 Å, GaO at 1.7 Å", "hse06_gap_eV": 3.3, "spin_orbit_coupling_included": true, "bare_ionisation_energy_eV": 8.79, "bare_electron_affinity_eV": 5.5}, "fit": "2 cells of InGaO₃(10-12) on 4 of BaS(100), with [1-210] along [001], in 81.6 Å² and 188 atoms; the film is strained by −3.8% and −4.2% in the plane and +3.6% along its normal", "values": {"valence_offset_eV": -2.59, "conduction_offset_eV": -2.36, "work_of_separation_J_per_m2": 0.76, "shortest_distance_across_A": 2.47, "interface_dipole_eV": 1.27, "alignment": "staggered (type II), with the lower conduction edge in InGaO₃ and the higher valence edge in BaS"}, "standard_errors": {}, "definitions": {"valence_offset_eV": "The film's valence edge less the substrate's.", "conduction_offset_eV": "The film's conduction edge less the substrate's.", "work_of_separation_J_per_m2": "The energy to part the interface into two relaxed slabs, with the film still strained.", "shortest_distance_across_A": "The shortest distance between an atom of the substrate and one of the film.", "interface_dipole_eV": "How far joining raises the film's levels against the substrate's, from where a common vacuum level puts them."}, "search": ["the learned potential PET-MAD, with D3's dispersion, relaxed 32 placings, and has a work of separation of 0.92 J/m² for this one", "BaS ends, before relaxing and in one cell of its face, in BaS, BaS at 3.2 Å", "InGaO₃ ends, before relaxing and in one cell of its face, in O₂, GaO at 0.9 Å, In₂ at 1.3 Å, GaO at 1.7 Å"], "other_endings": [], "bonding": "shortest distance across 2.47 Å (In–S, the film's atom first); contacts within 1.17 times their covalent radii and 0.7 Å of both atoms' shortest: In–S 1.2 per nm² at 2.47 Å, O–Ba 4.9 per nm² at 2.59–3.23 Å, In–Ba 1.2 per nm² at 3.78 Å", "structure": {"cell_A": [[4.517, 4.517, 0.0], [-9.034, 9.034, 0.0], [0.0, 0.0, 50.4]], "symbols": "Ba S Ba S Ba S Ba S Ba S Ba S Ba S Ba S Ba S Ba S Ba S Ba S Ba S Ba S Ba S Ba S Ba S Ba S Ba S Ba S Ba S Ba S Ba S Ba S O O Ga O In In O Ga O O O O Ga O In In O Ga O O O O Ga O In In O Ga O O O O Ga O In In O Ga O O O O Ga O In In O Ga O O O O Ga O In In O Ga O O O O Ga O In In O Ga O O O O Ga O In In O Ga O O O O Ga O In In O Ga O O O O Ga O In In O Ga O O O O Ga O In In O Ga O O O O Ga O In In O Ga O O O O Ga O In In O Ga O O O O Ga O In In O Ga O O", "substrate_atoms": 48, "positions_from_the_learned_potential_A": [[-2.26, 6.78, 6.7], [-4.51, 4.52, 6.7], [-4.51, 4.52, 9.84], [-2.26, 6.78, 9.83], [-2.26, 6.78, 13.05], [-4.52, 4.52, 13.05], [-4.52, 4.52, 16.24], [-2.26, 6.78, 16.24], [-2.29, 6.81, 19.45], [-4.5, 4.5, 19.37], [0.08, 8.96, 22.81], [-2.27, 6.79, 22.47], [-6.77, 6.78, 6.7], [-4.51, 9.04, 6.7], [-4.51, 9.04, 9.84], [-6.77, 6.78, 9.83], [-2.26, 11.29, 13.05], [-4.52, 9.03, 13.05], [-4.52, 9.03, 16.24], [-2.26, 11.29, 16.24], [-2.23, 11.26, 19.5], [-4.55, 9.07, 19.4], [-4.41, 8.93, 22.99], [-6.81, 6.81, 22.51], [-6.77, 11.29, 6.7], [-9.03, 9.04, 6.7], [0.0, 0.0, 9.84], [2.26, 2.26, 9.83], [2.26, 2.26, 13.05], [0.0, 0.0, 13.05], [0.0, 0.0, 16.24], [2.26, 2.26, 16.24], [-6.76, 11.28, 19.5], [-9.02, 9.02, 19.48], [-8.96, 8.96, 22.77], [2.12, 2.4, 22.92], [-2.26, 2.26, 6.7], [0.0, 4.52, 6.7], [0.0, 4.52, 9.84], [-2.26, 2.26, 9.83], [2.26, 6.78, 13.05], [0.0, 4.52, 13.05], [0.0, 4.52, 16.24], [2.26, 6.78, 16.24], [2.26, 6.77, 19.45], [0.02, 4.5, 19.36], [-0.12, 4.63, 22.57], [-2.13, 2.14, 22.48], [1.52, 3.01, 43.7], [-1.21, 5.73, 43.62], [-2.67, 4.93, 42.94], [-5.85, 8.12, 43.13], [-0.12, 2.39, 42.74], [-3.83, 8.35, 42.47], [-3.96, 6.22, 42.38], [-6.82, 9.09, 41.92], [1.05, 1.22, 41.19], [-2.19, 4.45, 41.14], [-5.28, 9.8, 41.09], [0.56, 3.96, 41.22], [-0.61, 5.13, 40.33], [-3.6, 8.12, 40.29], [1.73, 2.79, 39.85], [-3.78, 6.04, 39.89], [-1.77, 6.29, 39.33], [-4.8, 9.32, 39.31], [-6.03, 10.56, 38.55], [-0.01, 4.53, 38.58], [-5.64, 7.91, 38.43], [2.6, 4.18, 38.47], [1.4, 5.38, 37.62], [-3.91, 6.16, 37.62], [-7.5, 9.76, 37.16], [-1.85, 6.37, 37.16], [0.21, 6.58, 36.7], [-5.09, 7.36, 36.69], [-6.3, 8.57, 35.84], [-0.32, 2.58, 35.86], [-3.67, 8.19, 35.76], [-6.72, 11.23, 35.79], [1.11, 3.41, 34.93], [-1.94, 6.45, 34.93], [-5.53, 10.04, 34.47], [-2.14, 4.4, 34.47], [-0.07, 4.61, 34.01], [-3.12, 7.64, 34.01], [-4.33, 8.86, 33.15], [1.65, 2.87, 33.17], [-3.95, 6.22, 33.07], [-4.75, 11.52, 33.1], [3.08, 3.7, 32.24], [-2.23, 4.48, 32.24], [-5.81, 8.07, 31.78], [-0.16, 4.69, 31.78], [1.9, 4.89, 31.32], [-3.41, 5.67, 31.32], [-4.6, 6.89, 30.45], [-7.71, 9.94, 30.46], [-2.0, 6.53, 30.31], [-5.04, 9.56, 30.38], [-6.27, 10.8, 29.58], [-0.23, 4.76, 29.62], [-3.77, 8.29, 29.08], [-0.4, 2.7, 29.14], [1.59, 2.93, 28.58], [-1.35, 5.88, 28.59], [-2.54, 7.06, 27.66], [-5.69, 10.21, 27.87], [-2.0, 4.3, 27.71], [-2.98, 9.84, 27.69], [-4.24, 10.99, 27.03], [-0.21, 2.48, 26.07], [-4.1, 6.38, 26.28], [1.85, 2.67, 25.41], [-5.01, 11.89, 25.65], [-1.54, 3.78, 25.92], [-0.7, 5.23, 25.17], [-3.67, 8.2, 25.36], [-0.74, 0.75, 43.7], [-3.46, 3.47, 43.62], [-0.41, 7.19, 42.94], [-3.59, 10.37, 43.13], [2.14, 4.64, 42.74], [-6.09, 6.09, 42.47], [-1.7, 8.48, 42.38], [-4.56, 11.35, 41.92], [3.3, 3.48, 41.19], [0.07, 6.71, 41.14], [-7.54, 7.54, 41.09], [-1.69, 1.7, 41.22], [-2.86, 2.87, 40.33], [-5.86, 5.86, 40.29], [-0.53, 0.54, 39.85], [-1.52, 8.3, 39.89], [-4.03, 4.03, 39.33], [-7.06, 7.06, 39.31], [-8.29, 8.3, 38.55], [-2.27, 2.27, 38.58], [-3.38, 10.17, 38.43], [0.34, 1.92, 38.47], [-0.86, 3.12, 37.62], [-1.65, 8.42, 37.62], [-5.24, 12.01, 37.16], [-4.11, 4.11, 37.16], [-2.04, 4.32, 36.7], [-2.83, 9.61, 36.69], [-4.04, 10.83, 35.84], [1.94, 4.84, 35.86], [-5.93, 5.93, 35.76], [-4.46, 13.49, 35.79], [-1.15, 1.15, 34.93], [0.32, 8.71, 34.93], [-7.78, 7.78, 34.47], [0.12, 6.66, 34.47], [-2.33, 2.35, 34.01], [-5.38, 5.39, 34.01], [-6.59, 6.6, 33.15], [-0.6, 0.61, 33.17], [-1.7, 8.48, 33.07], [-7.01, 9.26, 33.1], [0.82, 1.44, 32.24], [0.03, 6.74, 32.24], [-3.56, 10.33, 31.78], [-2.42, 2.43, 31.78], [-0.36, 2.63, 31.32], [-1.15, 7.93, 31.32], [-2.37, 9.12, 30.45], [-5.42, 12.23, 30.46], [-4.26, 4.26, 30.32], [-7.26, 7.27, 30.36], [-8.49, 8.5, 29.61], [-2.47, 2.48, 29.58], [-5.96, 5.96, 29.13], [1.82, 4.93, 29.14], [-0.69, 0.69, 28.53], [-3.6, 3.61, 28.57], [-4.8, 4.8, 27.73], [-8.03, 8.03, 27.83], [0.23, 6.53, 27.71], [-5.32, 7.51, 27.69], [-6.47, 8.76, 27.03], [2.04, 4.73, 26.07], [-1.85, 8.62, 26.28], [-0.4, 0.41, 26.43], [-7.37, 9.53, 25.65], [0.75, 6.07, 25.92], [-3.16, 3.17, 25.36], [-5.33, 5.34, 25.05]], "relaxed_positions_A": [[-2.26, 6.78, 6.7], [-4.51, 4.52, 6.7], [-4.51, 4.52, 9.84], [-2.26, 6.78, 9.83], [-2.26, 6.78, 13.05], [-4.52, 4.52, 13.05], [-4.52, 4.52, 16.24], [-2.26, 6.78, 16.24], [-2.31, 6.83, 19.44], [-4.5, 4.5, 19.44], [0.04, 8.99, 22.73], [-2.31, 6.82, 22.56], [-6.77, 6.78, 6.7], [-4.51, 9.04, 6.7], [-4.51, 9.04, 9.84], [-6.77, 6.78, 9.83], [-2.26, 11.29, 13.05], [-4.52, 9.03, 13.05], [-4.52, 9.03, 16.24], [-2.26, 11.29, 16.24], [-2.24, 11.27, 19.48], [-4.56, 9.08, 19.5], [-4.46, 8.98, 22.91], [-6.83, 6.83, 22.53], [-6.77, 11.29, 6.7], [-9.03, 9.04, 6.7], [0.0, 0.0, 9.84], [2.26, 2.26, 9.83], [2.26, 2.26, 13.05], [0.0, 0.0, 13.05], [0.0, 0.0, 16.24], [2.26, 2.26, 16.24], [-6.77, 11.29, 19.42], [-9.03, 9.03, 19.52], [-8.97, 8.97, 22.68], [2.08, 2.44, 22.93], [-2.26, 2.26, 6.7], [0.0, 4.52, 6.7], [0.0, 4.52, 9.84], [-2.26, 2.26, 9.83], [2.26, 6.78, 13.05], [0.0, 4.52, 13.05], [0.0, 4.52, 16.24], [2.26, 6.78, 16.24], [2.25, 6.78, 19.43], [0.0, 4.51, 19.4], [-0.14, 4.66, 22.5], [-2.15, 2.15, 22.55], [1.54, 2.98, 43.65], [-1.18, 5.71, 43.56], [-2.64, 4.91, 42.89], [-5.82, 8.09, 43.07], [-0.09, 2.36, 42.68], [-3.8, 8.33, 42.41], [-3.93, 6.19, 42.33], [-6.79, 9.06, 41.87], [1.07, 1.19, 41.13], [-2.16, 4.43, 41.09], [-5.25, 9.78, 41.03], [0.59, 3.94, 41.17], [-0.58, 5.1, 40.28], [-3.57, 8.09, 40.24], [1.75, 2.77, 39.79], [-3.75, 6.01, 39.83], [-1.74, 6.26, 39.27], [-4.77, 9.3, 39.25], [-6.01, 10.53, 38.5], [0.02, 4.51, 38.52], [-5.62, 7.88, 38.37], [2.63, 4.15, 38.42], [1.42, 5.36, 37.57], [-3.88, 6.14, 37.56], [-7.47, 9.73, 37.1], [-1.82, 6.34, 37.1], [0.24, 6.55, 36.64], [-5.06, 7.33, 36.64], [-6.27, 8.54, 35.79], [-0.29, 2.55, 35.81], [-3.64, 8.17, 35.71], [-6.69, 11.21, 35.73], [1.14, 3.39, 34.88], [-1.91, 6.42, 34.87], [-5.5, 10.02, 34.41], [-2.11, 4.37, 34.41], [-0.05, 4.58, 33.95], [-3.09, 7.62, 33.95], [-4.3, 8.83, 33.1], [1.68, 2.84, 33.12], [-3.93, 6.2, 33.02], [-4.72, 11.49, 33.04], [3.11, 3.67, 32.19], [-2.2, 4.45, 32.18], [-5.79, 8.05, 31.73], [-0.14, 4.66, 31.72], [1.92, 4.87, 31.27], [-3.38, 5.65, 31.26], [-4.56, 6.87, 30.41], [-7.65, 9.89, 30.45], [-1.97, 6.49, 30.28], [-5.01, 9.53, 30.35], [-6.26, 10.78, 29.55], [-0.22, 4.75, 29.58], [-3.77, 8.29, 29.01], [-0.41, 2.72, 29.02], [1.61, 2.91, 28.6], [-1.34, 5.87, 28.53], [-2.52, 7.05, 27.61], [-5.65, 10.17, 27.86], [-1.97, 4.27, 27.7], [-2.96, 9.84, 27.68], [-4.23, 10.96, 26.97], [-0.2, 2.49, 26.18], [-4.11, 6.4, 26.2], [1.83, 2.69, 25.37], [-5.03, 11.89, 25.64], [-1.53, 3.76, 25.88], [-0.67, 5.2, 25.16], [-3.79, 8.31, 25.41], [-0.71, 0.72, 43.65], [-3.44, 3.45, 43.56], [-0.38, 7.16, 42.89], [-3.56, 10.35, 43.07], [2.17, 4.62, 42.68], [-6.06, 6.07, 42.41], [-1.67, 8.45, 42.33], [-4.54, 11.32, 41.87], [3.33, 3.45, 41.13], [0.1, 6.69, 41.09], [-7.51, 7.52, 41.03], [-1.67, 1.68, 41.17], [-2.84, 2.84, 40.28], [-5.83, 5.83, 40.24], [-0.5, 0.51, 39.79], [-1.49, 8.27, 39.83], [-4.0, 4.0, 39.27], [-7.03, 7.04, 39.25], [-8.27, 8.27, 38.5], [-2.24, 2.25, 38.52], [-3.36, 10.14, 38.37], [0.37, 1.9, 38.42], [-0.84, 3.1, 37.57], [-1.62, 8.4, 37.56], [-5.21, 11.99, 37.1], [-4.08, 4.08, 37.1], [-2.02, 4.29, 36.64], [-2.8, 9.59, 36.64], [-4.01, 10.8, 35.79], [1.97, 4.81, 35.81], [-5.9, 5.91, 35.71], [-4.44, 13.46, 35.73], [-1.12, 1.13, 34.88], [0.35, 8.68, 34.87], [-7.76, 7.76, 34.41], [0.15, 6.63, 34.41], [-2.3, 2.32, 33.95], [-5.35, 5.36, 33.95], [-6.56, 6.57, 33.1], [-0.58, 0.58, 33.12], [-1.67, 8.45, 33.02], [-6.98, 9.24, 33.04], [0.85, 1.42, 32.19], [0.06, 6.71, 32.18], [-3.53, 10.31, 31.73], [-2.4, 2.4, 31.72], [-0.33, 2.61, 31.27], [-1.12, 7.91, 31.26], [-2.35, 9.08, 30.41], [-5.37, 12.18, 30.45], [-4.24, 4.24, 30.29], [-7.24, 7.24, 30.33], [-8.47, 8.48, 29.56], [-2.46, 2.47, 29.55], [-5.94, 5.94, 29.09], [1.81, 4.94, 29.02], [-0.66, 0.67, 28.53], [-3.59, 3.6, 28.5], [-4.78, 4.79, 27.7], [-8.01, 8.01, 27.79], [0.25, 6.5, 27.7], [-5.32, 7.49, 27.68], [-6.44, 8.75, 26.97], [2.04, 4.72, 26.18], [-1.88, 8.63, 26.2], [-0.38, 0.39, 26.41], [-7.37, 9.56, 25.64], [0.77, 6.06, 25.88], [-3.18, 3.19, 25.4], [-5.33, 5.34, 25.02]], "largest_force_eV_per_A": 0.028}, "run_times": ["structure search with the learned potential PET-MAD and D3 (188 atoms): 693 s on 16 vCPUs (AMD EPYC).", "r²SCAN+rVV10 potentials and edges of a bulk crystal in our DFT code, 2 runs (2 to 10 atoms): 5 to 6 s each on 16 vCPUs (AMD EPYC).", "HSE06 band edges of a bulk crystal in our DFT code, 2 runs (2 to 10 atoms): 8 s each on 16 vCPUs (AMD EPYC).", "r²SCAN+rVV10 relaxation of a slab in our DFT code, 3 runs (48 to 188 atoms): 33 to 741 s each on 16 vCPUs (AMD EPYC).", "r²SCAN+rVV10 single point of a slab in our DFT code, 3 runs (48 to 188 atoms): 21 to 272 s each on 16 vCPUs (AMD EPYC, Intel Xeon)."]}